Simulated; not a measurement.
{"series": "Selective deposition: Ru(EtCp)₂ [bis(ethylcyclopentadienyl)ruthenium] on a layer of each inhibitor on dried amorphous SiO₂, with strained, exposed Si and 1.4 free OH per nm²", "what_changes": "the inhibitor", "about": "These values are gathered from the members' own records, and the series may have further members that aren't given here. A pair of members is compared in the methods that have both. The methods disagree on it if two put it in opposite orders, each by more than any stated margin, and it's otherwise too close to tell if one is within that margin. Signs are counted likewise. A percentage is null where the mean size is within the margin. Agreement between methods doesn't show that they're right.", "quantities": [{"quantity": "the whole precursor's adsorption energy on the full layer, in eV", "methods_and_checks": ["Plane-wave PAW DFT on slabs in the DFT code. Learned potentials proposed the structures, r²SCAN+rVV10 converged them, and any other method is a single point on those. Energies have no zero-point terms. Each member has the fastest of its searched reactions, by transition-state theory at 250 °C and 10 Pa, so the sort can change along the series. A product can fall back until its by-product leaves, or until a further step uses it up, which is assumed to take a second. An H atom that splits off an arriving molecule on a metal is assumed not to return. The layer is one packing in a small periodic cell, on an ideal slab, and a missing molecule repeats in every cell. A real layer has a range of gaps, and boundaries and dirt, and can spread aside to make room. A co-reactant can also change it, as by hydrolysing a silane's remaining ligands. So these numbers don't say whether a real film grows. No barrier in a layer has been checked against a measurement. Forty cases on layers were searched again, from another seed and with twice the effort. In r²SCAN+rVV10, 76 bound states moved by 0.06 eV on average (5% of the binding), and three were lower by 0.2 to 0.9 eV. 126 reactions' tops moved by 0.15 eV (13% of their mean distance from the gas's level): 12 were lower by 0.2 to 1.3 eV, and 14 higher by 0.2 to 1.0. So the fastest rate at 250 °C moved over a hundredfold on 17 of 75 faces. Both searches share their potentials and their rules for sites, and can miss the same path. These are calculated steps on ideal slabs, and no forecast of whether or where a film grows, even where the methods agree. A rule that we built on such steps called 22 of 50 published cases of selective deposition rightly (44%), where always saying “no selectivity” gets 25."], "members": [{"member": "BuSH [butanethiol]", "r²SCAN+rVV10": -0.98, "rev-vdW-DF2": -0.82, "optB88-vdW": -1.14, "HSE06-D3(BJ)": -0.99, "ωB97M-V": -1.07}, {"member": "SiMe₃(NMe₂) [(dimethylamino)trimethylsilane]", "r²SCAN+rVV10": -1.05, "rev-vdW-DF2": -0.97, "optB88-vdW": -1.35, "HSE06-D3(BJ)": -1.16, "ωB97M-V": -1.14}, {"member": "aniline", "r²SCAN+rVV10": -0.97, "rev-vdW-DF2": -0.85, "optB88-vdW": -1.22, "HSE06-D3(BJ)": -1.06, "ωB97M-V": -1.09}], "agreement": {"margin": 0.1, "all methods": {"on_each_member's_sign": {"agree": 3, "disagree": 0}, "on_each_pair's_order": {"agree": 0, "disagree": 0, "too_close_to_tell": 3}}, "rev-vdW-DF2 against r²SCAN+rVV10": {"on_each_member's_sign": {"agree": 3, "disagree": 0}, "on_each_pair's_order": {"agree": 0, "disagree": 0, "too_close_to_tell": 3}, "mean_difference": 0.12, "mean_absolute_difference_as_percent_of_the_mean_size": 12.0, "mean_absolute_difference_in_changes_between_members_as_percent_of_their_mean_size": null}, "optB88-vdW against r²SCAN+rVV10": {"on_each_member's_sign": {"agree": 3, "disagree": 0}, "on_each_pair's_order": {"agree": 0, "disagree": 0, "too_close_to_tell": 3}, "mean_difference": -0.237, "mean_absolute_difference_as_percent_of_the_mean_size": 23.7, "mean_absolute_difference_in_changes_between_members_as_percent_of_their_mean_size": null}, "HSE06-D3(BJ) against r²SCAN+rVV10": {"on_each_member's_sign": {"agree": 3, "disagree": 0}, "on_each_pair's_order": {"agree": 0, "disagree": 0, "too_close_to_tell": 3}, "mean_difference": -0.07, "mean_absolute_difference_as_percent_of_the_mean_size": 7.0, "mean_absolute_difference_in_changes_between_members_as_percent_of_their_mean_size": null}, "ωB97M-V against r²SCAN+rVV10": {"on_each_member's_sign": {"agree": 3, "disagree": 0}, "on_each_pair's_order": {"agree": 0, "disagree": 0, "too_close_to_tell": 3}, "mean_difference": -0.1, "mean_absolute_difference_as_percent_of_the_mean_size": 10.0, "mean_absolute_difference_in_changes_between_members_as_percent_of_their_mean_size": null}}}, {"quantity": "the energy of the fastest reaction's top on the full layer, from the reactants, in eV", "methods_and_checks": ["Plane-wave PAW DFT on slabs in the DFT code. Learned potentials proposed the structures, r²SCAN+rVV10 converged them, and any other method is a single point on those. Energies have no zero-point terms. Each member has the fastest of its searched reactions, by transition-state theory at 250 °C and 10 Pa, so the sort can change along the series. A product can fall back until its by-product leaves, or until a further step uses it up, which is assumed to take a second. An H atom that splits off an arriving molecule on a metal is assumed not to return. The layer is one packing in a small periodic cell, on an ideal slab, and a missing molecule repeats in every cell. A real layer has a range of gaps, and boundaries and dirt, and can spread aside to make room. A co-reactant can also change it, as by hydrolysing a silane's remaining ligands. So these numbers don't say whether a real film grows. No barrier in a layer has been checked against a measurement. Forty cases on layers were searched again, from another seed and with twice the effort. In r²SCAN+rVV10, 76 bound states moved by 0.06 eV on average (5% of the binding), and three were lower by 0.2 to 0.9 eV. 126 reactions' tops moved by 0.15 eV (13% of their mean distance from the gas's level): 12 were lower by 0.2 to 1.3 eV, and 14 higher by 0.2 to 1.0. So the fastest rate at 250 °C moved over a hundredfold on 17 of 75 faces. Both searches share their potentials and their rules for sites, and can miss the same path. These are calculated steps on ideal slabs, and no forecast of whether or where a film grows, even where the methods agree. A rule that we built on such steps called 22 of 50 published cases of selective deposition rightly (44%), where always saying “no selectivity” gets 25."], "members": [{"member": "BuSH [butanethiol]", "note": "Ru(EtCp)₂ → RuC₁₄H₁₇* + H*. Its top is a constrained structure, and no saddle.", "r²SCAN+rVV10": 1.07, "rev-vdW-DF2": 1.08, "optB88-vdW": 0.9, "HSE06-D3(BJ)": 1.05, "ωB97M-V": 1.23}, {"member": "SiMe₃(NMe₂) [(dimethylamino)trimethylsilane]", "note": "Ru(EtCp)₂ → RuC₁₄H₁₇* + H*.", "r²SCAN+rVV10": 0.92, "rev-vdW-DF2": 1.01, "optB88-vdW": 0.8, "HSE06-D3(BJ)": 0.87, "ωB97M-V": 1.09}, {"member": "aniline", "note": "Ru(EtCp)₂ → RuC₁₄H₁₇* + H*.", "r²SCAN+rVV10": 1.43, "rev-vdW-DF2": 1.37, "optB88-vdW": 1.13, "HSE06-D3(BJ)": 1.46, "ωB97M-V": 1.58}], "agreement": {"margin": 0.1, "all methods": {"on_each_member's_sign": {"agree": 3, "disagree": 0}, "on_each_pair's_order": {"agree": 2, "disagree": 0, "too_close_to_tell": 1}}, "rev-vdW-DF2 against r²SCAN+rVV10": {"on_each_member's_sign": {"agree": 3, "disagree": 0}, "on_each_pair's_order": {"agree": 2, "disagree": 0, "too_close_to_tell": 1}, "mean_difference": 0.0133, "mean_absolute_difference_as_percent_of_the_mean_size": 4.7, "mean_absolute_difference_in_changes_between_members_as_percent_of_their_mean_size": 29.4}, "optB88-vdW against r²SCAN+rVV10": {"on_each_member's_sign": {"agree": 3, "disagree": 0}, "on_each_pair's_order": {"agree": 2, "disagree": 0, "too_close_to_tell": 1}, "mean_difference": -0.197, "mean_absolute_difference_as_percent_of_the_mean_size": 17.3, "mean_absolute_difference_in_changes_between_members_as_percent_of_their_mean_size": 35.3}, "HSE06-D3(BJ) against r²SCAN+rVV10": {"on_each_member's_sign": {"agree": 3, "disagree": 0}, "on_each_pair's_order": {"agree": 3, "disagree": 0}, "mean_difference": -0.0133, "mean_absolute_difference_as_percent_of_the_mean_size": 2.9, "mean_absolute_difference_in_changes_between_members_as_percent_of_their_mean_size": 15.7}, "ωB97M-V against r²SCAN+rVV10": {"on_each_member's_sign": {"agree": 3, "disagree": 0}, "on_each_pair's_order": {"agree": 3, "disagree": 0}, "mean_difference": 0.16, "mean_absolute_difference_as_percent_of_the_mean_size": 14.0, "mean_absolute_difference_in_changes_between_members_as_percent_of_their_mean_size": 3.9}}}]}